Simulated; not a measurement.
{"formula": "Na4BiInO6", "space_group": "C2", "property": "band gap", "method": {"name": "HSE06, without phonons or spin–orbit coupling, but for the values that name the coupling", "program": "dft", "known_error": "In our tests on 31 oxides and halides of Zn, Cd, Ga, In, Ge, Sn or Sb, HSE06's gap was nearly always narrower than the measured one, by 0.55 eV on average."}, "notes": ["HSE06's band edges were sought on its k-mesh, at points where the ground state's bands lie at or near their edges, and where its own levels pointed to a narrower gap. So a place that symmetry doesn't fix is usually taken from those bands, and is only rough.", "The change that spin–orbit coupling makes to the gap is from HSE06 made self-consistent with it.", "Coordinates of k are in the reciprocal axes of the conventional cell."], "values": {"band_gap_eV": 3.02, "gap_type": "indirect", "valence_top_at": "near k = (0.16, 0.37, −0.39)", "conduction_bottom_at": "Γ", "least_direct_gap_eV": 3.1, "least_direct_gap_at": "Γ", "band_gap_with_spin_orbit_eV": 3.03, "least_direct_gap_with_spin_orbit_eV": 3.12}, "structure": {"cell": {"a": 5.667, "b": 9.795, "c": 5.787, "beta": 109.36}, "sites": [["Na", "2a", 0, 0, 0], ["Na", "2a", 0, 0.3178, 0], ["Na", "2a", 0, 0.6609, 0], ["Na", "2b", 0, 0.1593, 0.5], ["Bi", "2b", 0, 0.492, 0.5], ["In", "2b", 0, 0.8265, 0.5], ["O", "4c", 0.2113, 0.6548, 0.7197], ["O", "4c", 0.2369, 0.4804, 0.2826], ["O", "4c", 0.2486, 0.3431, 0.7199]], "relaxed_in": "r²SCAN", "starting_structure": "a guess, made by putting other elements into another crystal's structure, and relaxing or resizing it with learned potentials"}, "ground_state": {"method": "r²SCAN", "program": "dft", "energy_above_hull_meV_per_atom": 0, "band_gap_eV": 2.08, "band_gap_with_spin_orbit_eV": 2.1, "magnetic_order": "none"}, "run_times": {"this_property": ["HSE06 single point with band energies, 2 runs (12 atoms): 13 s (63 k-points, bands at 8 k-points) and 13 s (3×3×3 k-mesh, bands at 1 k-point) on 16 vCPUs.", "HSE06+SOC single point with band energies (12 atoms, 3×3×3 k-mesh, bands at 1 k-point): 36 s on 16 vCPUs (AMD EPYC).", "Together these used 17 vCPU-minutes."]}}